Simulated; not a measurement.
{"formula": "BaMgGeS4", "space_group": "Fdd2", "property": "orbital make-up of the electronic states", "method": {"name": "r²SCAN+rVV10, with Löwdin's projections of the states", "program": "our DFT code", "known_error": "In our tests on 61 crystals, our DFT code and VASP agreed within 0.05 eV on a centre and 1 point on a share nine times in ten, but another choice of orbitals often changes a share by 10 to 60% of itself, and typically moves a centre by 0.1 eV, or by 0.3 for an early metal's d and 0.7 for a metal's p."}, "notes": ["Our DFT code projects the states on free atoms' orbitals, made orthogonal by Löwdin's method, and our own script averages over energy, so counts and shares are approximate.", "A shell's centre is the mean energy of the middle 80% of its filled states, over all its element's atoms, and its marks are the means around their 10% and 90% points. Its count includes its share of the bonds, so a formally empty shell has one too.", "Energies are from the valence-band top, and states are counted down to −17 eV. A shell may have gaps between its marks, so its centre is a mean and needn't be a level. Weight in a distant band can pull a mark far out, and the centre too.", "The shares of the highest filled and the lowest empty state are means over any states that are degenerate with them. Those within 0.3 eV can differ, since a flatter band nearby can outweigh that state.", "The rest of the states lies in shells that aren't named, such as most elements' outer s, or in no orbital, as between the atoms. Most metals' empty p shells aren't projected on, so their neighbours' counts and shares take in part of that weight.", "The empty d shell of Ba is projected on for the shares, and not for the counts.", "The d shell of Ba is wide enough to take in part of the neighbours' states, so its weight in the filled states can be too high.", "These states are calculated without spin–orbit coupling, which would split Ba 5p.", "The remaining notes are on the crystal's structure and ground state.", "The gap in r²SCAN+rVV10 is typically 20 to 30% too narrow, by our tests."], "values": {"filled_shells": {"Ba 5p": {"electrons_per_atom": 6.0, "centre_eV": -11.3, "lower_mark_eV": -12.1, "upper_mark_eV": -10.7}, "Ge 4s": {"electrons_per_atom": 1.2, "centre_eV": -9.39, "lower_mark_eV": -13.3, "upper_mark_eV": -6.3}, "Ge 4p": {"electrons_per_atom": 2.2, "centre_eV": null, "lower_mark_eV": null, "upper_mark_eV": -2.4}, "S 3p": {"electrons_per_atom": 5.0, "centre_eV": -1.43, "lower_mark_eV": -4.0, "upper_mark_eV": -0.3}}, "shares_within_0.3_eV_of_the_valence_band_top_percent": {"S 3p": 95, "Ba 5d": 2, "the rest": 3}, "shares_within_0.3_eV_of_the_conduction_band_bottom_percent": {"S 3p": 35, "Ge 4s": 29, "Ba 5d": 21, "Ge 4p": 1, "the rest": 13}, "shares_of_the_highest_filled_state_percent": {"S 3p": 97, "Ba 5d": 1, "the rest": 3}, "shares_of_the_lowest_empty_state_percent": {"S 3p": 32, "Ge 4s": 30, "Ba 5d": 26, "the rest": 12}}, "structure": {"cell": {"a": 21.175, "b": 21.765, "c": 12.59}, "sites": [["Ba", "8a", 0, 0, 0], ["Ba", "8a", 0, 0, 0.4906], ["Ba", "16b", 0.0033, 0.2485, 0.9954], ["Mg", "16b", 0.0764, 0.3745, 0.2832], ["Mg", "16b", 0.1107, 0.3763, 0.7525], ["Ge", "16b", 0.0684, 0.125, 0.206], ["Ge", "16b", 0.1116, 0.1253, 0.7468], ["S", "16b", 0.0257, 0.375, 0.6267], ["S", "16b", 0.032, 0.1239, 0.8596], ["S", "16b", 0.048, 0.1265, 0.3775], ["S", "16b", 0.0514, 0.3753, 0.0968], ["S", "16b", 0.1171, 0.206, 0.6384], ["S", "16b", 0.1176, 0.0457, 0.6363], ["S", "16b", 0.1195, 0.0441, 0.1404], ["S", "16b", 0.1199, 0.205, 0.1384]], "relaxed_in": "r²SCAN+rVV10", "starting_structure": "a guess, made by putting other elements into another crystal's structure, and relaxing or resizing it with learned potentials"}, "ground_state": {"method": "r²SCAN+rVV10", "program": "our DFT code", "energy_above_hull_meV_per_atom": 10, "magnetic_order": "none"}, "notes_on_the_results": {"notes": ["Part of Ge 4p lies far down, among the s bands, which pull its lower mark down to −11.9 eV, and can pull its centre too, which comes out at −5.75 eV, so neither is given as a value.", "The highest energy at which Ba 5p holds most of the states is −10.51 eV, and the next band begins 3.80 eV above that."]}, "run_times": {"this_property": ["Our DFT code, r²SCAN+rVV10 single point with density of states, 2 runs (56 atoms, 3×3×3 k-mesh, 6×6×6 k-mesh for the density of states): 9.0 to 12 min each on 16 vCPUs (AMD EPYC).", "Of these, the runs added for the analysis of the shells (methods run: r²SCAN+rVV10) used 2.4 vCPU-hours.", "Of these, the runs added for the analysis of the band edges (methods run: r²SCAN+rVV10) used 3.2 vCPU-hours.", "A calculation may also rest on runs that weren't added for it."]}}